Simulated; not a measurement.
{"formula": "AuSiAs", "space_group": "C2", "property": "elastic stiffness", "method": {"name": "r²SCAN, from the stresses under strains of about 1% with the atoms relaxed, at 0 K", "program": "dft", "known_error": "In our tests of r²SCAN on semiconductors and insulators without moments, the bulk modulus was typically 6% from the measured one (167 crystals), and the shear modulus 4%, mostly too high (57)."}, "notes": ["The constants are the independent ones, in Voigt's notation, with x along a and y in the plane of a and b.", "The first three moduli are a polycrystal's, as Hill's means of Reuss's and Voigt's bounds, and they give the sound speeds and the Debye temperature. The hydrostatic bulk modulus is a single crystal's, in the limit of zero pressure. The minimum conductivity is Cahill's estimate of what vibrations alone would carry in the same solid fully disordered, at high temperature, and isn't the crystal's.", "An elastically stable crystal can still have unstable vibrations.", "The values leave out spin–orbit coupling."], "caution": "Some of these results are doubtful; see the notes after them.", "values": {"bulk_modulus_GPa": 86.5, "shear_modulus_GPa": 43.4, "young_modulus_GPa": 111, "poisson_ratio": 0.29, "elastically_stable": true, "elastic_constants_GPa": {"C11": 92.1, "C12": 58.0, "C13": 76.2, "C22": 233, "C23": 71.6, "C33": 168, "C44": 69.2, "C55": 69.2, "C66": 24.9, "C15": -28.3, "C25": -5.7, "C35": -53.3, "C46": -13.4}, "density_g_per_cm3": 8.02, "hydrostatic_bulk_modulus_GPa": 72.4, "bulk_modulus_bounds_GPa": [72.4, 101], "shear_modulus_bounds_GPa": [34.9, 51.8], "universal_anisotropy_index": 2.8, "bulk_over_shear_modulus": 1.99, "young_moduli_along_x_y_z_GPa": [53.6, 184, 86.2], "linear_compressibilities_along_x_y_z_per_TPa": [9.48, 1.1, 3.22], "longitudinal_sound_speed_km_per_s": 4.24, "transverse_sound_speed_km_per_s": 2.33, "mean_sound_speed_km_per_s": 2.59, "debye_temperature_K": 281, "minimum_lattice_thermal_conductivity_W_per_m_K": 0.66}, "structure": {"cell": {"a": 7.409, "b": 6.152, "c": 6.238, "beta": 119.1}, "sites": [["Au", "4c", 0.2497, 0, 0.2624], ["Si", "4c", 0.1812, 0.8664, 0.5776], ["As", "4c", 0.1881, 0.618, 0.0882]], "relaxed_in": "r²SCAN", "starting_structure": "a guess, made by putting other elements into another crystal's structure, and relaxing or resizing it with learned potentials"}, "ground_state": {"method": "r²SCAN", "program": "dft", "energy_above_hull_meV_per_atom": 46, "magnetic_order": "none"}, "notes_on_the_results": {"notes": ["The crystal is so anisotropic that its polycrystal's moduli are only a rough guide.", "The remaining notes are on the crystal's structure and ground state.", "The crystal lies 46 meV per atom above another structure of this formula, one from our own calculations in space group Cc.", "At its size, the gap in r²SCAN is typically 20 to 40% too narrow, by our tests, and can be under half the real one."]}, "run_times": {"this_property": ["r²SCAN relaxation in a fixed cell for the elastic constants, 8 runs (6 atoms, 420 k-points): from 18 s (5 steps) to 32 s (4 steps) on 16 vCPUs (AMD EPYC), summing to 3.3 min."]}}